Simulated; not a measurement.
{"formula": "InTaTeO5(TeO3)", "space_group": "Pca2_1", "property": "Bader charges", "method": {"name": "r²SCAN, with Bader's analysis of the density", "program": "our DFT code", "known_error": "In our tests on over 100 crystals, our DFT code's and VASP's mean charges of an element differed by 0.01 e in the median, and by about 0.3 e at most, in perchlorates, where our DFT code's match a calculation with all the electrons."}, "notes": ["A Bader charge is not an oxidation state: in a salt it's usually smaller, and in an alloy it also counts how the atoms share the space.", "Our own script averages the atoms' charges, and gives any maximum of the density on a bond between two like atoms of a non-metal or metalloid to those atoms.", "The values leave out spin–orbit coupling.", "The remaining notes are on the crystal's structure and ground state.", "The gap in r²SCAN is typically 20 to 30% too narrow, by our tests."], "structure": {"cell": {"a": 7.605, "b": 10.909, "c": 7.695}, "sites": [["In", "4a", 0.0045, 0.0124, 0], ["Ta", "4a", 0.019, 0.5029, 0.4987], ["Te", "4a", 0.208, 0.7479, 0.1475], ["Te", "4a", 0.2353, 0.2157, 0.2422], ["O", "4a", 0.0175, 0.536, 0.2571], ["O", "4a", 0.0512, 0.1258, 0.7005], ["O", "4a", 0.0627, 0.0905, 0.2709], ["O", "4a", 0.0646, 0.6769, 0.9736], ["O", "4a", 0.0812, 0.673, 0.5634], ["O", "4a", 0.1882, 0.162, 0.989], ["O", "4a", 0.2427, 0.4517, 0.0077], ["O", "4a", 0.2487, 0.8962, 0.5171]], "relaxed_in": "r²SCAN", "starting_structure": "a guess, made by putting other elements into another crystal's structure, and relaxing or resizing it with learned potentials"}, "values": {"mean_charges_e": {"In": 2.05, "Ta": 3.05, "Te": 2.45, "O": -1.25}, "mean_basin_volumes_Å3": {"In": 11.7, "Ta": 9.1, "Te": 16.4, "O": 13.3}}, "ground_state": {"method": "r²SCAN", "program": "our DFT code", "energy_above_hull_meV_per_atom": 2, "magnetic_order": "none"}, "run_times": {"this_property": ["Our DFT code, r²SCAN single point with Bader charges (48 atoms, 72 k-points): 48 s on 16 vCPUs (AMD EPYC)."]}}